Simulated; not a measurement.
{"property": "nucleation of a metal on a surface: a small cluster, flat against heaped", "metal": "In", "atoms": 2, "substrate": "monolayer MoS₂", "series": ["In clusters on monolayer MoS₂, by the number of atoms", "Clusters of 2 atoms on monolayer MoS₂, by the metal", "Clusters of 2 In atoms, by the substrate"], "slab": "It's one free-standing layer. Its cell has 48 atoms.", "method": "Plane-wave PAW DFT in our DFT code, with a dipole correction, a 2×2 k-mesh and 0.03 eV of Gaussian smearing, from which the energies are extrapolated to none. r²SCAN+rVV10 (cutoff 450 eV) chose the structures. PBEsol (420 eV) and rev-vdW-DF2 (420 eV) relaxed those again wherever they give a value, with no wider search. Each of these has its own lattice constant. HSE06+D3(BJ) (420 eV) gives single points on r²SCAN+rVV10's structures. In our DFT code each final energy had a search for lower electronic states with collinear spins, which doesn't try every magnetic order. There is no spin–orbit, zero-point or thermal term, and no vibrations were calculated. The free atom is in each method's lowest state, which needn't be the real atom's.", "search": "The learned potentials PET-MAD-S v1.6.0 and PET-OMat-S v1.0.0 (with D3) and a third one relaxed 366 random, grown and altered starts, and any that split or came within 4.3 Å of its periodic image was dropped. r²SCAN+rVV10 at 450 eV on a 1×1 k-mesh shifted off Γ began to relax 5 of their low structures, and went on with 4, of which 2 had the full settings. A potential also chose some of the relaxations' steps, but every structure here ends on DFT's own forces (at most 0.06 eV/Å, or 0.08 in the other relaxed methods).", "definitions": "A cluster is heaped if an atom sits on top of others, or stands over 1.2 Å above one and clearly further from the slab, so an upright one counts. Any other is called flat, and can be tilted, puckered or even three-dimensional. Either may be a saddle. One under which a bond of the slab has parted counts apart, as reacted. Reactions, alloying and defects weren't searched for. But for their difference, the energies are of the lower of flat and heaped, and a positive binding is a gain.", "known_errors": "This method missed our own marks against measurements. In r²SCAN+rVV10, dimers' binding on metals had a median error of 47% (0.09 eV; always guessing the measured median gives 34%), too strong in 6 of 14, with the right sign in 10 of 11 changes over 0.1 eV. Lone atoms' binding, nearly all on metals, had a median error of 26% (0.53 eV; always guessing the measured median gives 15%), too strong in 21 of 26, with the right sign in 48 of 62 changes over 0.1 eV. Whether the flat cluster of six is the lower gave the observed wetting in 50 of 59 pairs, and wrongly said 'wets' in 9 and 'does not wet' in 0, while guessing that metals alone are wetted gets 50. No nitride, silica or passivated face was among these. A search of twice the effort from another seed, on 25 random pairs of this sort, ended over 0.1 eV lower for 8 of 129 structures and as much higher for 1 (by at most 1.2 eV, or 11% of that one's binding against free atoms). It found 6 forms that the first hadn't, and missed 3. With a denser mesh (and a metal one layer thicker) or a wider sheet, the binding per atom of 12 clusters of four against free atoms moved by at most 0.09 eV (2%). Heaped less flat moved by at most 0.11 eV (10% of its mean size), but for one case whose new search missed the lowest heap, by 2.0 eV.", "doubts": ["Some of these results are doubtful; see the notes after them."], "energies_eV": {"binding per atom, against lone adatoms": {"r²SCAN+rVV10": 0.1, "PBEsol": 0.17, "rev-vdW-DF2": 0.11, "HSE06+D3(BJ)": 0.0}, "binding of the last atom, against a lone adatom": {"r²SCAN+rVV10": 0.2, "PBEsol": 0.35, "rev-vdW-DF2": 0.21, "HSE06+D3(BJ)": 0.0}, "binding per atom, against free atoms": {"r²SCAN+rVV10": 1.44, "PBEsol": 1.47, "rev-vdW-DF2": 1.4, "HSE06+D3(BJ)": 1.61}}, "agreement_on_the_sign": {"binding per atom, against lone adatoms": "too close to tell, as a value is within 0.04 eV of zero"}, "forms_not_found": {"heaped": "The potentials' search gave no heaped structure, so DFT tried none."}, "structures_in_r²SCAN+rVV10": {"surface_cell_ang": [[12.69, 0.0], [6.34, 10.99]], "flat": {"shape": "a line", "raised_atoms": 0, "distances_between_neighbours_ang": [3.25], "each_atom's_nearest_in_the_slab_ang": ["S 2.73", "S 2.88, S 2.98"], "heights_over_the_clean_slab's_highest_atom_but_H_ang": [2.48, 2.44], "largest_move_of_a_slab_atom_but_H_ang": 0.06, "bader_charge_e": 0.84, "atoms'_Hirshfeld_moments_muB": [0.4, 0.4], "moment_of_the_cell_muB": 2.0, "highest_filled_and_lowest_empty_level_on_the_mesh_from_the_vacuum_eV": [-3.69, -3.54], "binding_within_the_cluster_lifted_off_and_frozen_eV": 1.36, "binding_of_that_frozen_cluster_to_the_slab_eV": 1.52, "distance_to_its_periodic_image_ang": 9.5, "atoms_from_its_middle_ang": ["In -1.61 -0.22 0.02", "In 1.61 0.22 -0.02"], "nearest_slab_atoms_ang": ["S -1.18 -1.26 -2.47", "S 1.99 -1.26 -2.46", "S 0.42 1.51 -2.43", "S -2.75 1.48 -2.46", "S 3.58 1.50 -2.46"]}}, "states_in_HSE06+D3(BJ)": {"flat": {"moment_of_the_cell_muB": 2.0, "highest_filled_and_lowest_empty_level_on_the_mesh_from_the_vacuum_eV": [-3.7, -3.27]}, "clean slab": {"band_edges_from_the_vacuum_on_a_3x3_mesh_through_Gamma_eV": [-6.38, -4.23]}}, "lone_adatom": {"binding_against_the_free_atom_eV": {"r²SCAN+rVV10": 1.34, "PBEsol": 1.3, "rev-vdW-DF2": 1.29, "HSE06+D3(BJ)": 1.61}, "in_r²SCAN+rVV10": {"each_atom's_nearest_in_the_slab_ang": ["S 2.85, S 2.85, S 2.93"], "heights_over_the_clean_slab's_highest_atom_but_H_ang": [2.2], "largest_move_of_a_slab_atom_but_H_ang": 0.09, "bader_charge_e": 0.7, "atoms'_Hirshfeld_moments_muB": [0.1], "moment_of_the_cell_muB": 1.0, "highest_filled_and_lowest_empty_level_on_the_mesh_from_the_vacuum_eV": [-3.69, -3.57]}}, "free_atom's_unpaired_electrons": {"r²SCAN+rVV10": 1.0, "PBEsol": 1.0, "rev-vdW-DF2": 1.0, "HSE06+D3(BJ)": 1.0, "r²SCAN+rVV10 in VASP": 1.0}, "clean_slab_in_r²SCAN+rVV10": {"band_edges_from_the_vacuum_on_a_3x3_mesh_through_Gamma_eV": [-6.16, -4.39]}, "notes_on_the_results": {"doubts": ["The program questioned the state or energy of the lone adatom in HSE06+D3(BJ) (dispersion_reference_change) and the flat cluster in HSE06+D3(BJ) (dispersion_reference_change)."]}, "run_times": ["relaxations with a learned potential, and not DFT, 5 runs (49 to 50 atoms): 1 to 9 s each on one shared H100.", "search for a cluster's structures on the learned potential PET-MAD-S v1.6.0, 2 runs (49 to 50 atoms): 71 to 159 s each on 8 vCPUs (AMD EPYC, Intel Xeon).", "search for a cluster's structures on the learned potential PET-OMat-S v1.0.0, 2 runs (49 to 50 atoms): 46 to 127 s each on 8 vCPUs (AMD EPYC, Intel Xeon).", "r²SCAN+rVV10 points of a first look at a cluster, in our DFT code, 4 runs (49 to 50 atoms): 69 to 130 s each on 8 vCPUs (AMD EPYC, Intel Xeon).", "r²SCAN+rVV10 points of a first look at a cluster (first steps chosen on PET-MAD-S v1.6.0, corrected to them), in our DFT code, 4 runs (49 to 50 atoms): 89 to 183 s each on 8 vCPUs (AMD EPYC, Intel Xeon).", "r²SCAN+rVV10 points of a first look at a cluster (first steps chosen on PET-OMat-S v1.0.0, corrected to them), in our DFT code, 3 runs (49 to 50 atoms): 78 to 152 s each on 8 vCPUs (AMD EPYC, Intel Xeon).", "r²SCAN+rVV10 points that relax a cluster (first steps chosen on PET-MAD-S v1.6.0, corrected to them), in our DFT code, 3 runs (49 to 50 atoms): 96 to 152 s each on 8 vCPUs (AMD EPYC).", "r²SCAN+rVV10 points that relax a cluster, in our DFT code, 3 runs (49 to 50 atoms): 66 to 393 s each on 8 vCPUs (AMD EPYC, Intel Xeon).", "r²SCAN+rVV10 points that relax a cluster (first steps chosen on PET-OMat-S v1.0.0, corrected to them), in our DFT code, 2 runs (49 to 50 atoms): 46 to 279 s each on 8 vCPUs (AMD EPYC, Intel Xeon).", "r²SCAN+rVV10 points that relax a cluster, with the search for lower states (first steps chosen on PET-MAD-S v1.6.0, corrected to them), in our DFT code, 2 runs (49 to 50 atoms): 285 to 585 s each on 16 vCPUs (Intel Xeon).", "r²SCAN+rVV10 points that relax a cluster, with the search for lower states, in our DFT code, 2 runs (49 to 50 atoms): 315 to 1,047 s each on 16 vCPUs (AMD EPYC, AMD EPYC 9755).", "PBEsol points that relax a cluster, with the search for lower states, in our DFT code, 2 runs (49 to 50 atoms): 142 to 454 s each on 16 vCPUs (AMD EPYC, Intel Xeon).", "rev-vdW-DF2 points that relax a cluster, with the search for lower states, in our DFT code, 2 runs (49 to 50 atoms): 306 to 437 s each on 16 vCPUs (Intel Xeon).", "HSE06+D3(BJ) single point of a cluster on its slab, with the search for lower states, in our DFT code, 2 runs (49 to 50 atoms): 398 to 1,567 s each on 32 vCPUs (Intel Xeon).", "r²SCAN+rVV10 single points of a cluster lifted off its slab, with the search for lower states, in our DFT code (2 atoms): 152 s on 8 vCPUs (AMD EPYC 9755).", "r²SCAN+rVV10 scan of a sheet's lattice constant in our DFT code (3 atoms): 13 s on 8 vCPUs (AMD EPYC).", "r²SCAN+rVV10 relaxation of a clean slab in our DFT code (48 atoms): 125 s on 16 vCPUs (AMD EPYC).", "test of whether clusters break a slab's bonds, on the learned potential PET-MAD-S v1.6.0 (52 atoms): 67 s on 4 vCPUs (AMD EPYC).", "test of whether clusters break a slab's bonds, on the learned potential PET-OMat-S v1.0.0 (52 atoms): 68 s on 4 vCPUs (AMD EPYC).", "PBEsol scan of a sheet's lattice constant in our DFT code (3 atoms): 12 s on 8 vCPUs (AMD EPYC).", "PBEsol relaxation of a clean slab in our DFT code, 2 runs (48 atoms): 7 to 36 s each on 16 vCPUs (AMD EPYC).", "rev-vdW-DF2 scan of a sheet's lattice constant in our DFT code (3 atoms): 16 s on 8 vCPUs (AMD EPYC).", "rev-vdW-DF2 relaxation of a clean slab in our DFT code, 2 runs (48 atoms): 13 to 48 s each on 16 vCPUs (AMD EPYC).", "r²SCAN+rVV10 single point of a clean slab, with the search for lower states, in our DFT code (48 atoms): 108 s on 16 vCPUs (AMD EPYC).", "r²SCAN+rVV10 states of a free atom in our DFT code (1 atoms): 169 s on 8 vCPUs (AMD EPYC).", "r²SCAN+rVV10 single point of a clean slab, for its band edges, in our DFT code (48 atoms): 11 s on one H200.", "PBEsol single point of a clean slab, with the search for lower states, in our DFT code (48 atoms): 35 s on 16 vCPUs (AMD EPYC).", "PBEsol states of a free atom in our DFT code (1 atoms): 49 s on 8 vCPUs (AMD EPYC).", "rev-vdW-DF2 single point of a clean slab, with the search for lower states, in our DFT code (48 atoms): 43 s on 16 vCPUs (AMD EPYC).", "rev-vdW-DF2 states of a free atom in our DFT code (1 atoms): 131 s on 8 vCPUs (AMD EPYC).", "HSE06+D3(BJ) single point of a clean slab, with the search for lower states, in our DFT code (48 atoms): 298 s on 32 vCPUs (AMD EPYC).", "HSE06+D3(BJ) states of a free atom in our DFT code (1 atoms): 73 s on 8 vCPUs (AMD EPYC).", "HSE06+D3(BJ) single point of a clean slab, for its band edges, in our DFT code (48 atoms): 9 s on one H200."]}